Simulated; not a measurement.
{"series": "Adsorption of chlorinating gases on fluorinated β-Ga₂O₃(010), with 2.9 terminal F and 8.7 bridging F per nm²", "what_changes": "the gas", "about": "These values are gathered from the members' own records, and the series may have further members that aren't given here. A pair of members is compared in the methods that have both. The methods disagree on it if two put it in opposite orders, each by more than any stated margin, and it's otherwise too close to tell if one is within that margin. Signs are counted likewise. A percentage is null where the mean size is within the margin. Agreement between methods doesn't show that they're right.", "quantities": [{"quantity": "adsorption energy, in eV", "methods_and_checks": ["Plane-wave PAW DFT, with one adsorbate in a periodic slab's cell. A learned potential proposed the poses, r²SCAN+rVV10 relaxed the best, and the other functionals took its lowest structure, which they relaxed again on metals and left as it was elsewhere, so another form may be lower in them. Each value is for the lowest structure found in which the adsorbate stays whole, counted from the clean slab and the free adsorbate, and is negative for binding. A member that reacted in every start, or in effect in its lowest structure, is missing. Reactions weren't searched for and no barrier was calculated, so a member with no remark on a lower product may be only metastable too. Members can also differ in their cell, as each one's coverage shows, and unlike surfaces in their slab's thickness and in how fully they're ended."], "members": [{"member": "HCl", "note": "0.7 per nm²; Cl bonded to the surface's Ga at 2.32 Å, hydrogen-bonded, with 1 Cl–H bond much stretched; counted from a metastable form of the clean slab; its class is unchecked against measurements; its own record has a doubt", "r²SCAN+rVV10": -1.05, "rev-vdW-DF2": -0.88, "RPBE-D3": -0.67, "HSE06-D3": -0.96, "ωB97M-V": -0.87}, {"member": "Cl2", "note": "0.7 per nm²; Cl bonded to the surface's Ga at 2.58 Å; counted from a metastable form of the clean slab; its class is unchecked against measurements", "r²SCAN+rVV10": -0.67, "rev-vdW-DF2": -0.53, "RPBE-D3": -0.36, "HSE06-D3": -0.53, "ωB97M-V": -0.54}, {"member": "BCl3", "note": "0.7 per nm²; B bonded to the surface's F at 1.42 Å; counted from a metastable form of the clean slab; its class is unchecked against measurements", "r²SCAN+rVV10": -1.56, "rev-vdW-DF2": -1.27, "RPBE-D3": -0.92, "HSE06-D3": -1.49, "ωB97M-V": -1.53}], "agreement": {"margin": 0.05, "all methods": {"on_each_member's_sign": {"agree": 3, "disagree": 0}, "on_each_pair's_order": {"agree": 3, "disagree": 0}}, "rev-vdW-DF2 against r²SCAN+rVV10": {"on_each_member's_sign": {"agree": 3, "disagree": 0}, "on_each_pair's_order": {"agree": 3, "disagree": 0}, "mean_difference": 0.2, "mean_absolute_difference_as_percent_of_the_mean_size": 18.3, "mean_absolute_difference_in_changes_between_members_as_percent_of_their_mean_size": 16.9}, "RPBE-D3 against r²SCAN+rVV10": {"on_each_member's_sign": {"agree": 3, "disagree": 0}, "on_each_pair's_order": {"agree": 3, "disagree": 0}, "mean_difference": 0.443, "mean_absolute_difference_as_percent_of_the_mean_size": 40.5, "mean_absolute_difference_in_changes_between_members_as_percent_of_their_mean_size": 37.1}, "HSE06-D3 against r²SCAN+rVV10": {"on_each_member's_sign": {"agree": 3, "disagree": 0}, "on_each_pair's_order": {"agree": 3, "disagree": 0}, "mean_difference": 0.1, "mean_absolute_difference_as_percent_of_the_mean_size": 9.1, "mean_absolute_difference_in_changes_between_members_as_percent_of_their_mean_size": 7.9}, "ωB97M-V against r²SCAN+rVV10": {"on_each_member's_sign": {"agree": 3, "disagree": 0}, "on_each_pair's_order": {"agree": 3, "disagree": 0}, "mean_difference": 0.113, "mean_absolute_difference_as_percent_of_the_mean_size": 10.4, "mean_absolute_difference_in_changes_between_members_as_percent_of_their_mean_size": 16.9}}}]}